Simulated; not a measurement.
{"material": "P6₃mc InN(11-20) on F-43m CdS(110)", "family": "junctions of semiconductors and insulators", "design": {"substrate": "CdS F-43m", "film": "InN", "fit": 1}, "method": "One abrupt interface between two stoichiometric slabs in vacuum, at 0 K, with the film strained to the substrate. Indices are on the axes of each space group's standard setting. Each crystal was relaxed beforehand in r²SCAN+rVV10 in VASP. The learned potential PET-MAD ranked its faces and endings, and with D3 chose the arrangement, and but for magnetic metals and some other magnets set the film's thinning and inner displacements and each slab's far face, which DFT holds as they are. r²SCAN+rVV10 in our DFT code (PAW, 480 eV, dipole correction) relaxed up to 6 Å on each side of the interface, and the same atoms of each slab alone, for up to three pairs of endings. The values are those of the pair with the highest work of separation less the cost of its two cuts, which is the potential's less what the bare slabs gain in DFT. Band edges are those of the unstrained bulk crystals in HSE06, plus any spin–orbit shift from r²SCAN in VASP, lined up by the atoms' potentials in each slab's middle, and followed to the interface along any field there.", "check_against_measurements": {"summary": "The valence offsets were compared with published measurements on 103 pairs, whatever face was measured, and the conduction offsets on 40, many of them derived from measured gaps. They were 0.91 and 0.93 eV off (root mean square). Half of the valence offsets were within 0.38 eV, but 19 missed by over 1 eV, and the worst by 3.9 eV. Sorted afterwards, those with a face that is said to be made neutral by a partly filled plane, or with a warning of a field, did no better than predicting no change, and those with a gap of over 6 eV were about 1.2 eV off. The work and the dipole are unchecked. About a fifth of the library was added after this comparison: most of its magnets, ordered alloys and semimetals, every crystal of over 24 atoms, and those with Pr, Nd or a noble gas.", "properties": {"valence offset": {"bar": "missed, with a mean error in a change of 0.92 eV, against a bar of 0.35 and 1.76 for predicting no change", "least_change_taken_as_resolved": "0.95 eV"}, "conduction offset": {"bar": "missed, with a mean error in a change of 0.70 eV, against a bar of 0.35 and 1.42 for predicting no change", "least_change_taken_as_resolved": "0.95 eV"}}}, "known_limit": "Our DFT code often warns that a k-mesh, which is shifted off Γ, lacks the crystal's symmetry. For 107 bulk crystals with that warning, the HSE06 gaps were within 0.1 eV of VASP's. Its effect on the slabs is untested.", "warnings": ["Nothing tests how far the two crystals would react in time, or whether this interface could be grown. Other faces, endings or oxygen contents can give very different values."], "caution": "Some of these results are doubtful; see the notes after them.", "substrate": {"formula": "CdS", "space_group": "F-43m", "lattice_lengths_A": [5.862, 5.862, 5.862], "face": "(110)", "cells_in_the_ending": 1, "outer_planes_before_relaxing": "CdS, CdS at 2.1 Å", "on_the_relaxed_bare_face": "each element's outermost atom lies at a depth of 0.0 Å for S and 0.7 Å for Cd", "hse06_gap_eV": 2.11, "r2scan_rvv10_gap_without_spin_orbit_coupling_eV": 1.5, "spin_orbit_coupling_included": true, "bare_ionisation_energy_eV": 6.7, "bare_electron_affinity_eV": 4.59}, "film": {"formula": "InN", "space_group": "P6_3mc", "lattice_lengths_A": [3.54, 3.54, 5.723], "face": "(11-20)", "cells_in_the_ending": 1, "outer_planes_before_relaxing": "In₂N₂, In₂N₂ at 1.8 Å", "on_the_relaxed_bare_face": "each element's outermost atom lies at a depth of 0.0 Å for N and 0.2 Å for In", "note": "The lattice lengths are the unstrained crystal's, and the bare levels the strained film's.", "hse06_gap_eV": 0.68, "r2scan_rvv10_gap_without_spin_orbit_coupling_eV": 0.04, "spin_orbit_coupling_included": true, "bare_ionisation_energy_eV": 6.0, "bare_electron_affinity_eV": 5.32}, "fit": "2 cells of InN(11-20) on 3 of CdS(110), with [0001] along [001], in 72.9 Å² and 170 atoms; the film is strained by +2.4% and +1.4% in the plane and −1.5% along its normal", "values": {"valence_offset_eV": 0.16, "conduction_offset_eV": -1.26, "work_of_separation_J_per_m2": 0.85, "shortest_distance_across_A": 2.21, "interface_dipole_eV": -0.53, "alignment": "straddling (type I), with the lower conduction edge in InN and the higher valence edge in InN"}, "standard_errors": {}, "definitions": {"valence_offset_eV": "The film's valence edge less the substrate's.", "conduction_offset_eV": "The film's conduction edge less the substrate's.", "work_of_separation_J_per_m2": "The energy to part the interface into two relaxed slabs, with the film still strained.", "shortest_distance_across_A": "The shortest distance between an atom of the substrate and one of the film.", "interface_dipole_eV": "How far joining raises the film's levels against the substrate's, from where a common vacuum level puts them."}, "search": ["the learned potential PET-MAD, with D3's dispersion, relaxed 32 placings, and has a work of separation of 0.80 J/m² for this one", "CdS ends, before relaxing and in one cell of its face, in CdS, CdS at 2.1 Å", "InN ends, before relaxing and in one cell of its face, in In₂N₂, In₂N₂ at 1.8 Å"], "other_endings": [], "bonding": "shortest distance across 2.21 Å (N–Cd, the film's atom first); contacts within 1.17 times their covalent radii and 0.7 Å of both atoms' shortest: N–Cd 4.1 per nm² at 2.21–2.25 Å, In–S 4.1 per nm² at 2.53–2.61 Å", "structure": {"cell_A": [[0.0, 5.862, 0.0], [-12.435, 0.0, 0.0], [0.0, 0.0, 57.6]], "symbols": "Cd S Cd S Cd S Cd S Cd S Cd S Cd S Cd S Cd S Cd S Cd S Cd S Cd S Cd S Cd S Cd S Cd S Cd S Cd S Cd S Cd S Cd S Cd S Cd S Cd S Cd S Cd S Cd S Cd S Cd S Cd S Cd S Cd S In In N N In In N N In In N N In In N N In In N N In In N N In In N N In In N N In In N N In In N N In In N N In In N N In In N N In In N N In In N N In In N N In In N N In In N N In In N N In In N N In In N N In In N N In In N N In In N N In In N N In In N N", "substrate_atoms": 66, "positions_from_the_learned_potential_A": [[-8.28, 0.44, 7.58], [-6.21, 1.59, 6.93], [-6.21, 2.96, 9.03], [-8.28, 4.42, 9.2], [-8.29, 0.05, 11.26], [-6.21, 1.51, 11.17], [-6.22, 2.93, 13.27], [-8.29, 4.4, 13.27], [-8.29, 0.0, 15.35], [-6.22, 1.47, 15.35], [-6.22, 2.93, 17.42], [-8.29, 4.4, 17.42], [-8.29, 0.0, 19.49], [-6.22, 1.47, 19.49], [-6.22, 2.93, 21.56], [-8.29, 4.4, 21.56], [-8.44, 0.02, 23.64], [-6.25, 1.36, 23.53], [-6.22, 3.21, 25.21], [-8.42, 4.3, 25.63], [-7.93, 5.52, 27.76], [-6.58, 1.82, 27.32], [-4.14, 0.44, 7.58], [-2.06, 1.59, 6.93], [-2.07, 2.96, 9.03], [-4.14, 4.42, 9.2], [-4.14, 0.05, 11.26], [-2.07, 1.51, 11.17], [-2.07, 2.93, 13.27], [-4.15, 4.4, 13.27], [-4.15, 0.0, 15.35], [-2.07, 1.47, 15.35], [-2.07, 2.93, 17.42], [-4.15, 4.4, 17.42], [-4.15, 0.0, 19.49], [-2.07, 1.47, 19.49], [-2.07, 2.93, 21.56], [-4.15, 4.4, 21.56], [-4.16, 5.82, 23.68], [-2.05, 1.37, 23.55], [-2.09, 3.15, 25.28], [-4.15, 4.51, 25.87], [-4.18, 2.34, 27.86], [-1.79, 2.02, 27.58], [-12.43, 0.44, 7.58], [-10.36, 1.59, 6.93], [-10.36, 2.96, 9.03], [-12.43, 4.42, 9.2], [-12.43, 0.05, 11.26], [-10.36, 1.51, 11.17], [-10.36, 2.93, 13.27], [0.0, 4.4, 13.27], [0.0, 0.0, 15.35], [-10.36, 1.47, 15.35], [-10.36, 2.93, 17.42], [0.0, 4.4, 17.42], [0.0, 0.0, 19.49], [-10.36, 1.47, 19.49], [-10.36, 2.93, 21.56], [0.0, 4.4, 21.56], [-12.3, 0.02, 23.62], [-10.37, 1.6, 23.74], [-10.35, 2.66, 26.18], [-12.33, 4.32, 25.62], [-0.59, 5.6, 27.6], [-10.3, 0.66, 27.78], [-4.99, 4.97, 50.42], [-6.61, 2.04, 50.42], [-4.76, 2.94, 50.66], [-6.84, 0.0, 50.67], [-7.91, 5.11, 48.97], [-3.69, 2.18, 48.97], [-7.88, 2.92, 48.93], [-3.72, 5.85, 48.93], [-4.78, 5.1, 47.15], [-6.82, 2.17, 47.15], [-4.77, 2.91, 47.2], [-6.83, 5.84, 47.2], [-7.88, 5.11, 45.44], [-3.72, 2.18, 45.44], [-7.89, 2.92, 45.44], [-3.71, 5.85, 45.44], [-4.77, 5.11, 43.7], [-6.83, 2.18, 43.7], [-4.78, 2.92, 43.7], [-6.82, 5.85, 43.7], [-7.88, 5.11, 41.96], [-3.72, 2.18, 41.96], [-7.89, 2.92, 41.96], [-3.71, 5.85, 41.96], [-4.77, 5.11, 40.21], [-6.83, 2.18, 40.21], [-4.78, 2.92, 40.21], [-6.82, 5.85, 40.21], [-7.88, 5.11, 38.47], [-3.72, 2.18, 38.47], [-7.89, 2.92, 38.47], [-3.71, 5.85, 38.47], [-4.77, 5.11, 36.72], [-6.83, 2.18, 36.72], [-4.78, 2.92, 36.72], [-6.82, 5.85, 36.72], [-7.88, 5.11, 34.98], [-3.72, 2.18, 34.98], [-7.89, 2.92, 34.98], [-3.71, 5.85, 34.98], [-4.77, 5.09, 33.29], [-6.84, 2.16, 33.24], [-4.79, 2.91, 33.24], [-6.81, 5.83, 33.23], [-7.96, 5.08, 31.54], [-3.68, 2.17, 31.52], [-7.9, 2.9, 31.47], [-3.72, 5.85, 31.49], [-5.01, 4.99, 30.06], [-6.82, 2.07, 29.82], [-4.83, 2.92, 29.9], [-6.94, 5.76, 29.77], [-11.2, 4.97, 50.42], [-0.39, 2.04, 50.42], [-10.98, 2.94, 50.66], [-0.62, 0.0, 50.67], [-1.69, 5.11, 48.97], [-9.9, 2.18, 48.97], [-1.66, 2.92, 48.93], [-9.94, 5.85, 48.93], [-11.0, 5.1, 47.15], [-0.6, 2.17, 47.15], [-10.98, 2.91, 47.2], [-0.61, 5.84, 47.2], [-1.66, 5.11, 45.44], [-9.94, 2.18, 45.44], [-1.67, 2.92, 45.44], [-9.93, 5.85, 45.44], [-10.99, 5.11, 43.7], [-0.61, 2.18, 43.7], [-10.99, 2.92, 43.7], [-0.6, 5.85, 43.7], [-1.66, 5.11, 41.96], [-9.94, 2.18, 41.96], [-1.67, 2.92, 41.96], [-9.93, 5.85, 41.96], [-10.99, 5.11, 40.21], [-0.61, 2.18, 40.21], [-10.99, 2.92, 40.21], [-0.6, 5.85, 40.21], [-1.66, 5.11, 38.47], [-9.94, 2.18, 38.47], [-1.67, 2.92, 38.47], [-9.93, 5.85, 38.47], [-10.99, 5.11, 36.72], [-0.61, 2.18, 36.72], [-10.99, 2.92, 36.72], [-0.6, 5.85, 36.72], [-1.66, 5.11, 34.98], [-9.94, 2.18, 34.98], [-1.67, 2.92, 34.98], [-9.93, 5.85, 34.98], [-11.02, 5.12, 33.26], [-0.6, 2.19, 33.24], [-10.99, 2.93, 33.25], [-0.64, 5.85, 33.22], [-1.66, 5.1, 31.44], [-9.98, 2.24, 31.43], [-1.68, 2.92, 31.49], [-9.92, 0.06, 31.57], [-11.01, 5.18, 29.9], [-0.5, 2.2, 29.81], [-11.05, 3.11, 29.83], [-0.58, 0.04, 29.79]], "relaxed_positions_A": [[-8.28, 0.44, 7.58], [-6.21, 1.59, 6.93], [-6.21, 2.96, 9.03], [-8.28, 4.42, 9.2], [-8.29, 0.05, 11.26], [-6.21, 1.51, 11.17], [-6.22, 2.93, 13.27], [-8.29, 4.4, 13.27], [-8.29, 0.0, 15.35], [-6.22, 1.47, 15.35], [-6.22, 2.93, 17.42], [-8.29, 4.4, 17.42], [-8.29, 0.0, 19.49], [-6.22, 1.47, 19.49], [-6.22, 2.93, 21.56], [-8.29, 4.4, 21.56], [-8.44, 0.03, 23.64], [-6.25, 1.36, 23.53], [-6.21, 3.22, 25.2], [-8.42, 4.31, 25.62], [-7.92, 5.52, 27.76], [-6.58, 1.83, 27.31], [-4.14, 0.44, 7.58], [-2.06, 1.59, 6.93], [-2.07, 2.96, 9.03], [-4.14, 4.42, 9.2], [-4.14, 0.05, 11.26], [-2.07, 1.51, 11.17], [-2.07, 2.93, 13.27], [-4.15, 4.4, 13.27], [-4.15, 0.0, 15.35], [-2.07, 1.47, 15.35], [-2.07, 2.93, 17.42], [-4.15, 4.4, 17.42], [-4.15, 0.0, 19.49], [-2.07, 1.47, 19.49], [-2.07, 2.93, 21.56], [-4.15, 4.4, 21.56], [-4.15, 5.83, 23.68], [-2.05, 1.36, 23.55], [-2.09, 3.14, 25.28], [-4.14, 4.51, 25.86], [-4.19, 2.32, 27.88], [-1.8, 2.01, 27.58], [-12.43, 0.44, 7.58], [-10.36, 1.59, 6.93], [-10.36, 2.96, 9.03], [-12.43, 4.42, 9.2], [-12.43, 0.05, 11.26], [-10.36, 1.51, 11.17], [-10.36, 2.93, 13.27], [0.0, 4.4, 13.27], [0.0, 0.0, 15.35], [-10.36, 1.47, 15.35], [-10.36, 2.93, 17.42], [0.0, 4.4, 17.42], [0.0, 0.0, 19.49], [-10.36, 1.47, 19.49], [-10.36, 2.93, 21.56], [0.0, 4.4, 21.56], [-12.3, 0.02, 23.62], [-10.38, 1.61, 23.74], [-10.35, 2.66, 26.18], [-12.34, 4.31, 25.62], [-0.61, 5.59, 27.61], [-10.3, 0.65, 27.76], [-4.98, 4.96, 50.43], [-6.61, 2.03, 50.43], [-4.75, 2.93, 50.68], [-6.84, -0.0, 50.68], [-7.91, 5.1, 48.99], [-3.68, 2.17, 48.99], [-7.88, 2.91, 48.94], [-3.71, 5.85, 48.95], [-4.78, 5.1, 47.17], [-6.81, 2.17, 47.16], [-4.76, 2.9, 47.21], [-6.83, 5.83, 47.21], [-7.88, 5.11, 45.46], [-3.71, 2.18, 45.46], [-7.88, 2.91, 45.46], [-3.7, 5.85, 45.46], [-4.77, 5.11, 43.71], [-6.82, 2.18, 43.71], [-4.77, 2.91, 43.71], [-6.81, 5.85, 43.71], [-7.88, 5.11, 41.97], [-3.71, 2.18, 41.97], [-7.88, 2.91, 41.97], [-3.7, 5.85, 41.97], [-4.77, 5.11, 40.22], [-6.82, 2.18, 40.22], [-4.77, 2.91, 40.22], [-6.81, 5.85, 40.22], [-7.88, 5.11, 38.48], [-3.71, 2.18, 38.48], [-7.88, 2.91, 38.48], [-3.7, 5.85, 38.48], [-4.77, 5.11, 36.73], [-6.82, 2.18, 36.73], [-4.77, 2.91, 36.73], [-6.81, 5.85, 36.73], [-7.88, 5.11, 34.99], [-3.71, 2.18, 34.99], [-7.88, 2.91, 34.99], [-3.7, 5.85, 34.99], [-4.77, 5.09, 33.29], [-6.84, 2.16, 33.25], [-4.79, 2.9, 33.26], [-6.81, 5.83, 33.24], [-7.95, 5.08, 31.55], [-3.68, 2.16, 31.53], [-7.9, 2.89, 31.48], [-3.72, 5.84, 31.5], [-5.01, 4.99, 30.05], [-6.83, 2.08, 29.82], [-4.83, 2.92, 29.9], [-6.94, 5.76, 29.78], [-11.2, 4.96, 50.43], [-0.39, 2.03, 50.43], [-10.97, 2.93, 50.68], [-0.62, -0.0, 50.68], [-1.69, 5.1, 48.99], [-9.9, 2.17, 48.99], [-1.66, 2.91, 48.94], [-9.93, 5.85, 48.95], [-10.99, 5.1, 47.17], [-0.59, 2.17, 47.16], [-10.98, 2.9, 47.21], [-0.61, 5.83, 47.21], [-1.66, 5.11, 45.46], [-9.93, 2.18, 45.46], [-1.66, 2.91, 45.46], [-9.92, 5.85, 45.46], [-10.98, 5.11, 43.71], [-0.61, 2.18, 43.71], [-10.99, 2.91, 43.71], [-0.6, 5.85, 43.71], [-1.66, 5.11, 41.97], [-9.93, 2.18, 41.97], [-1.66, 2.91, 41.97], [-9.92, 5.85, 41.97], [-10.98, 5.11, 40.22], [-0.61, 2.18, 40.22], [-10.99, 2.91, 40.22], [-0.6, 5.85, 40.22], [-1.66, 5.11, 38.48], [-9.93, 2.18, 38.48], [-1.66, 2.91, 38.48], [-9.92, 5.85, 38.48], [-10.98, 5.11, 36.73], [-0.61, 2.18, 36.73], [-10.99, 2.91, 36.73], [-0.6, 5.85, 36.73], [-1.66, 5.11, 34.99], [-9.93, 2.18, 34.99], [-1.66, 2.91, 34.99], [-9.92, 5.85, 34.99], [-11.02, 5.11, 33.27], [-0.6, 2.18, 33.24], [-10.99, 2.93, 33.27], [-0.63, 5.85, 33.23], [-1.66, 5.09, 31.44], [-9.98, 2.23, 31.45], [-1.67, 2.92, 31.5], [-9.91, 0.06, 31.59], [-11.0, 5.17, 29.89], [-0.5, 2.19, 29.81], [-11.04, 3.09, 29.84], [-0.57, 0.03, 29.8]], "largest_force_eV_per_A": 0.015}, "notes_on_the_results": {"warnings": ["r²SCAN all but closes InN's gap, so its edges are less sure.", "The joined cell has rearranged, moving an atom of Cd in CdS by 2.3 Å, and another search could end elsewhere."]}, "run_times": ["structure search with the learned potential PET-MAD and D3 (170 atoms): 331 s on 16 vCPUs (AMD EPYC).", "r²SCAN+rVV10 potentials and edges of a bulk crystal in our DFT code, 2 runs (2 to 4 atoms): 4 to 13 s each on 16 vCPUs (AMD EPYC, Intel Xeon).", "HSE06 band edges of a bulk crystal in our DFT code, 2 runs (2 to 4 atoms): 6 to 7 s each on 16 vCPUs (AMD EPYC, Intel Xeon).", "r²SCAN+rVV10 relaxation of a slab in our DFT code, 3 runs (66 to 170 atoms): 43 to 617 s each on 16 vCPUs (AMD EPYC, Intel Xeon).", "r²SCAN+rVV10 single point of a slab in our DFT code, 3 runs (66 to 170 atoms): 35 to 321 s each on 16 vCPUs (AMD EPYC, Intel Xeon)."]}